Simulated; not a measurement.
{"series": "Thermal ALD on Cu(111) from Cu(hfac)(cod)", "what_changes": "the co-reactant", "about": "These values are gathered from the members' own records, and the series may have further members that aren't given here. A pair of members is compared in the methods that have both. The methods disagree on it if two put it in opposite orders, each by more than any stated margin, and it's otherwise too close to tell if one is within that margin. Signs are counted likewise. A percentage is null where the mean size is within the margin. Agreement between methods doesn't show that they're right.", "quantities": [{"quantity": "the lowest temperature at which the film grows, limited or not, in K", "methods_and_checks": ["Our own mean-field simulations of thermal ALD on one face of the film, every 25 °C from 50 to 650 °C, with rate constants from plane-wave DFT: rev-vdW-DF2's structures and vibrations, and each functional's single points. Doses are 10 Pa of the precursor for 2 s and 100 Pa of each co-reactant for 10 s. optB88-vdW is close kin to rev-vdW-DF2, and RPBE has no dispersion, which can give a molecule a false barrier to landing. The model has only the film's own surface and buries free carbon only where a quantity says so, so it can miss the decomposition that ends a real window. It assumes that by-products never return, so that an uphill cycle can run, that a dose of Si or B limits itself, and that just one layer of a compound film can react in a cycle, and mixes freely. It also assumes that H and a co-reactant's own species don't crowd the precursor's, though in DFT's layers they do. Many windows rest on that, so a note gives rev-vdW-DF2's value with shared crowding where it differs. Each cycle has its own list of steps, whose choice can change a carbon-bearing precursor's growth hundreds of times, and decide whether there is any. A full layer can jam, since a step's products need their whole size in it, which can give a false lack of growth. Growth can be very sensitive to those sizes: making one residue 7% smaller cut one cycle's a hundredfold, and giving fragments that differ only in H their own sizes, in place of one, moved some onsets by over 200 K, in several functionals alike. Growth counts as the film's where it's near its composition, the precursor doesn't go on depositing with its residues, and no one foreign solid stays favoured, with over one atom a nm² of its foreign elements on the face, through all the doses (in unlimited growth, the precursor's) of the last cycle, or of most of the last ones where they swing. One usually is after some dose, so a real film may be impure. Growth doesn't count as self-limited where a longer dose of the precursor, or of a co-reactant with Al or Zn, was found to raise the deposit steeply, to several layers. All four functionals put every checked deposition from a halide, a carbonyl or RuO4 too far uphill, by about half of its enthalpy's mean size, so a lack of growth, or etching, may be false even where they agree. This model missed our pass mark against published processes (70% of each outcome right, and temperatures within 50 K, better than guessing their median and 75% in order). So did an earlier version, whose cases guided its changes. It ran at its own doses, on flat faces, and is fitted to no case, but wasn't built blind to any. Growth counted, self-limited or not, at any temperature that the paper tried, unless one foreign solid stayed favoured. The figures are rev-vdW-DF2's. Its new cases are too few for a pass. Of 6 processes that grew the metal, it grew it in 3, but all of those are just old cases with one more dose. In 6 that grew an oxide or a nitride, it grew no metal, but nothing else either. For 7 precursors, its temperatures of decomposition were a mean 219 K from the published ones (42% of the absolute temperature; +162 K with its sign), or 120 K (23%; +40 K) if their carbon can become graphite, against 85 K for guessing their median. Many of the published ones are only upper bounds, and one is disputed. On the old cases, which are no test of the changes, it grew the metal in 19 of the 24 that did (RPBE in 4, and rev-vdW-DF2 in 2 if every adsorbate crowds every other), and wrongly in 3 of the 11 that didn't. It was off by 78 K (16%; +58 K) in 18 lowest reported temperatures of growth, against 47 K for guessing, and by 267 K (50%; +255 K) in 8 of decomposition, or 126 K (24%; +37 K) with graphite, against 86 K. Temperatures outside 50 to 650 °C count as those ends, and without graphite 9 of the 15 precursors didn't decompose below 650 °C. Most of the processes that grew the metal burn the ligands of Ru, Rh or Ir, and none confirms the model's growth from a chloride, or of a silicide or an aluminide. The model also missed our pass mark on published processes for Co, Cu, Ni, Pt, W and four nitrides, with no silicide or aluminide among them. They were listed beforehand, but the model was then changed after runs on closely related cycles, and a few weren't calculated. In rev-vdW-DF2 it grew the metal in 13 of 15 that did (7 if every adsorbate crowds every other, and 4 in RPBE), though two of those were only a Cu precursor's own decomposition. The count stayed at 13 until more of nitrogen's steps were added, which made it 14, but that came after these results had been seen, so the gain is no test. It grew the metal in just 2 of 12 more that had been set aside as poorer tests. It grew a conducting nitride in 2 of 10 that did, and only from 450 °C. Of 28 that gave an oxide, another nitride or nothing, it wrongly grew the conductor in 11 (4 with that crowding), and nothing in 14. With O₂ or O₃ as the only co-reactant, all 12 processes of Co, Cu, Ni and W really gave oxides, but it gave the metal in 7. It was off by a mean 122 K (23% of the absolute temperature; +89 K with its sign) in 11 lowest reported temperatures of growth, most of all on the nitrides, against 79 K for guessing their median. In 11 temperatures of decomposition, many only bounds and none on Cu or Ni, it was off by 264 K (51%; +264 K), or 135 K (26%; +84 K) with graphite, against 66 K. Those figures count as 650 °C the 2 that didn't grow below that, and the 7 that didn't decompose (1 with graphite)."], "members": [{"member": "(CH3)2NNH2", "note": "None up to 923 K in RPBE. Perhaps lower in r²SCAN+rVV10. With shared crowding, 398 K. The cycles already deposit from 323 K in rev-vdW-DF2 (solid Cu3N) and 323 K in optB88-vdW (solid Cu3N), and only the favouring of that solid keeps this from counting. How much of it would form wasn't calculated. As the precursor lands, a ligand already lets go of much of its hold on the metal, so its binding includes that, and its first barriers aren't those of the whole molecule. Whether a search finds such a form is partly chance, and can make similar precursors' binding differ by over 2 eV. The precursor's carbon has no sink in the model's main runs, so any that stays shuts the face, and limits the growth by assumption. A lack of deposition by the precursor alone, or a window's upper end, is therefore no sign that it's stable. In the other limit, if its carbon can also become graphite with no barrier, which may be too easy, the precursor alone first goes on depositing at 50 °C in rev-vdW-DF2. Only bare C atoms and chains become graphite, so any other fragments can jam the face, and delay that by over 100 K. Only thresholds tell the two apart, so it may still rise in step with the dose. Near or below the simulated amounts of NH* and N*, DFT's layers rebuild the face or react, so their saturation is unsure, and a real face may go on reacting.", "rev-vdW-DF2": 748.0, "r²SCAN+rVV10": 323.0}, {"member": "(CH3)3CNH2", "note": "None up to 923 K in RPBE. Perhaps lower in rev-vdW-DF2, r²SCAN+rVV10 and optB88-vdW. As the precursor lands, a ligand already lets go of much of its hold on the metal, so its binding includes that, and its first barriers aren't those of the whole molecule. Whether a search finds such a form is partly chance, and can make similar precursors' binding differ by over 2 eV. The precursor's carbon has no sink in the model's main runs, so any that stays shuts the face, and limits the growth by assumption. A lack of deposition by the precursor alone, or a window's upper end, is therefore no sign that it's stable. In the other limit, if its carbon can also become graphite with no barrier, which may be too easy, the precursor alone first goes on depositing at 50 °C in rev-vdW-DF2. Only bare C atoms and chains become graphite, so any other fragments can jam the face, and delay that by over 100 K. Only thresholds tell the two apart, so it may still rise in step with the dose.", "rev-vdW-DF2": 323.0, "r²SCAN+rVV10": 323.0, "optB88-vdW": 323.0}, {"member": "Al(CH3)3", "note": "None up to 923 K in RPBE. Perhaps lower in rev-vdW-DF2 and optB88-vdW. As the precursor lands, a ligand already lets go of much of its hold on the metal, so its binding includes that, and its first barriers aren't those of the whole molecule. Whether a search finds such a form is partly chance, and can make similar precursors' binding differ by over 2 eV. The precursor's carbon has no sink in the model's main runs, so any that stays shuts the face, and limits the growth by assumption. A lack of deposition by the precursor alone, or a window's upper end, is therefore no sign that it's stable. In the other limit, if its carbon can also become graphite with no barrier, which may be too easy, the precursor alone first goes on depositing at 50 °C in rev-vdW-DF2. Only bare C atoms and chains become graphite, so any other fragments can jam the face, and delay that by over 100 K. Growth counts as self-limited at 200 to 350 °C in rev-vdW-DF2; 200 and 250 °C in r²SCAN+rVV10; 200 to 375 °C in optB88-vdW, though it's unlimited at a lower temperature. Only thresholds tell the two apart, so it may still rise in step with the dose. At 375 °C in rev-vdW-DF2 the cycles don't settle, but swing, and their mean is given. Such swings need the model's uniform layer, and may not be real.", "rev-vdW-DF2": 323.0, "r²SCAN+rVV10": 348.0, "optB88-vdW": 323.0}, {"member": "AlH3(N(CH3)3)", "note": "None up to 923 K in rev-vdW-DF2, r²SCAN+rVV10, optB88-vdW and RPBE. As the precursor lands, a ligand already lets go of much of its hold on the metal, so its binding includes that, and its first barriers aren't those of the whole molecule. Whether a search finds such a form is partly chance, and can make similar precursors' binding differ by over 2 eV. The precursor's carbon has no sink in the model's main runs, so any that stays shuts the face, and limits the growth by assumption. A lack of deposition by the precursor alone, or a window's upper end, is therefore no sign that it's stable. In the other limit, if its carbon can also become graphite with no barrier, which may be too easy, the precursor alone first goes on depositing at 50 °C in rev-vdW-DF2. Only bare C atoms and chains become graphite, so any other fragments can jam the face, and delay that by over 100 K."}, {"member": "B2H6", "note": "None up to 923 K in r²SCAN+rVV10 and RPBE. Perhaps lower in rev-vdW-DF2 and optB88-vdW. The cycles already deposit from 348 K in r²SCAN+rVV10 (solid C), and only the favouring of that solid keeps this from counting. How much of it would form wasn't calculated. As the precursor lands, a ligand already lets go of much of its hold on the metal, so its binding includes that, and its first barriers aren't those of the whole molecule. Whether a search finds such a form is partly chance, and can make similar precursors' binding differ by over 2 eV. The precursor's carbon has no sink in the model's main runs, so any that stays shuts the face, and limits the growth by assumption. A lack of deposition by the precursor alone, or a window's upper end, is therefore no sign that it's stable. In the other limit, if its carbon can also become graphite with no barrier, which may be too easy, the precursor alone first goes on depositing at 50 °C in rev-vdW-DF2. Only bare C atoms and chains become graphite, so any other fragments can jam the face, and delay that by over 100 K. It may be saturated, since one layer of Si or B can reduce about 40. Growth counts as self-limited at 225 to 250 °C in rev-vdW-DF2; 200 to 250 °C in r²SCAN+rVV10; 275 to 300 °C in optB88-vdW, though it's unlimited at a lower temperature. Only thresholds tell the two apart, so it may still rise in step with the dose.", "rev-vdW-DF2": 323.0, "optB88-vdW": 323.0}, {"member": "CH3CH(CH3)OH", "note": "None up to 923 K in RPBE. Perhaps lower in rev-vdW-DF2, r²SCAN+rVV10 and optB88-vdW. As the precursor lands, a ligand already lets go of much of its hold on the metal, so its binding includes that, and its first barriers aren't those of the whole molecule. Whether a search finds such a form is partly chance, and can make similar precursors' binding differ by over 2 eV. The precursor's carbon has no sink in the model's main runs, so any that stays shuts the face, and limits the growth by assumption. A lack of deposition by the precursor alone, or a window's upper end, is therefore no sign that it's stable. In the other limit, if its carbon can also become graphite with no barrier, which may be too easy, the precursor alone first goes on depositing at 50 °C in rev-vdW-DF2. Only bare C atoms and chains become graphite, so any other fragments can jam the face, and delay that by over 100 K. Only thresholds tell the two apart, so it may still rise in step with the dose. ", "rev-vdW-DF2": 323.0, "r²SCAN+rVV10": 323.0, "optB88-vdW": 323.0}, {"member": "CH3CH2I and then H2", "note": "None up to 923 K in RPBE. Perhaps lower in rev-vdW-DF2 and optB88-vdW. With shared crowding, 673 K. The cycles already deposit from 323 K in r²SCAN+rVV10 (solid CuI), and only the favouring of that solid keeps this from counting. How much of it would form wasn't calculated. At 400 °C rev-vdW-DF2 favours solid C after Cu(hfac)(cod), by 1.83 eV an atom. The model keeps such atoms on top, for another dose to remove, so a real film may be less pure, or that solid. As the precursor lands, a ligand already lets go of much of its hold on the metal, so its binding includes that, and its first barriers aren't those of the whole molecule. Whether a search finds such a form is partly chance, and can make similar precursors' binding differ by over 2 eV. The precursor's carbon has no sink in the model's main runs, so any that stays shuts the face, and limits the growth by assumption. A lack of deposition by the precursor alone, or a window's upper end, is therefore no sign that it's stable. In the other limit, if its carbon can also become graphite with no barrier, which may be too easy, the precursor alone first goes on depositing at 50 °C in rev-vdW-DF2. Only bare C atoms and chains become graphite, so any other fragments can jam the face, and delay that by over 100 K. CuF leaves as fast as its vapour pressure in the model allows at 625 to 650 °C in r²SCAN+rVV10. That rate is an upper bound, and the pressure can be several powers of ten off, so any etching, onset or end of growth there is unsure. Only thresholds tell the two apart, so it may still rise in step with the dose. Up to 400 °C the film is etched as CuI in only some functionals (375 to 400 °C in RPBE), so that may be their error. At 375 °C that gas's vapour pressure is about 1e-5 Pa in rev-vdW-DF2, 1e-8 Pa in r²SCAN+rVV10, 1e-5 Pa in optB88-vdW and 1e2 Pa in RPBE.", "rev-vdW-DF2": 323.0, "optB88-vdW": 323.0}, {"member": "CH3CH2OH", "note": "None up to 923 K in RPBE. Perhaps lower in rev-vdW-DF2, r²SCAN+rVV10 and optB88-vdW. As the precursor lands, a ligand already lets go of much of its hold on the metal, so its binding includes that, and its first barriers aren't those of the whole molecule. Whether a search finds such a form is partly chance, and can make similar precursors' binding differ by over 2 eV. The precursor's carbon has no sink in the model's main runs, so any that stays shuts the face, and limits the growth by assumption. A lack of deposition by the precursor alone, or a window's upper end, is therefore no sign that it's stable. In the other limit, if its carbon can also become graphite with no barrier, which may be too easy, the precursor alone first goes on depositing at 50 °C in rev-vdW-DF2. Only bare C atoms and chains become graphite, so any other fragments can jam the face, and delay that by over 100 K. Growth counts as self-limited at 225 to 250 and 650 °C in rev-vdW-DF2; 200 to 275 and 600 to 650 °C in r²SCAN+rVV10; 275 to 300 °C in optB88-vdW, though it's unlimited at a lower temperature. Only thresholds tell the two apart, so it may still rise in step with the dose. At 250 °C in r²SCAN+rVV10 the cycles don't settle, but swing, and their mean is given. Such swings need the model's uniform layer, and may not be real.", "rev-vdW-DF2": 323.0, "r²SCAN+rVV10": 323.0, "optB88-vdW": 323.0}, {"member": "H2", "note": "None up to 923 K in RPBE. Perhaps lower in rev-vdW-DF2, r²SCAN+rVV10 and optB88-vdW. At 400 °C rev-vdW-DF2 favours solid C after Cu(hfac)(cod), by 1.83 eV an atom. The model keeps such atoms on top, for another dose to remove, so a real film may be less pure, or that solid. As the precursor lands, a ligand already lets go of much of its hold on the metal, so its binding includes that, and its first barriers aren't those of the whole molecule. Whether a search finds such a form is partly chance, and can make similar precursors' binding differ by over 2 eV. The precursor's carbon has no sink in the model's main runs, so any that stays shuts the face, and limits the growth by assumption. A lack of deposition by the precursor alone, or a window's upper end, is therefore no sign that it's stable. In the other limit, if its carbon can also become graphite with no barrier, which may be too easy, the precursor alone first goes on depositing at 50 °C in rev-vdW-DF2. Only bare C atoms and chains become graphite, so any other fragments can jam the face, and delay that by over 100 K. Only thresholds tell the two apart, so it may still rise in step with the dose.", "rev-vdW-DF2": 323.0, "r²SCAN+rVV10": 323.0, "optB88-vdW": 323.0}, {"member": "H2O", "note": "None up to 923 K in RPBE. The cycles already deposit from 323 K in rev-vdW-DF2 (solid C), 323 K in r²SCAN+rVV10 (solid C) and 323 K in optB88-vdW (solid C), and only the favouring of that solid keeps this from counting. How much of it would form wasn't calculated. As the precursor lands, a ligand already lets go of much of its hold on the metal, so its binding includes that, and its first barriers aren't those of the whole molecule. Whether a search finds such a form is partly chance, and can make similar precursors' binding differ by over 2 eV. The precursor's carbon has no sink in the model's main runs, so any that stays shuts the face, and limits the growth by assumption. A lack of deposition by the precursor alone, or a window's upper end, is therefore no sign that it's stable. In the other limit, if its carbon can also become graphite with no barrier, which may be too easy, the precursor alone first goes on depositing at 50 °C in rev-vdW-DF2. Only bare C atoms and chains become graphite, so any other fragments can jam the face, and delay that by over 100 K. Growth counts as self-limited at 350 to 650 °C in rev-vdW-DF2; 350 to 650 °C in r²SCAN+rVV10; 350 to 650 °C in optB88-vdW, though it's unlimited at a lower temperature. Only thresholds tell the two apart, so it may still rise in step with the dose. Near or below the simulated amounts of O*, DFT's layers rebuild the face or react, so their saturation is unsure, and a real face may go on reacting.", "rev-vdW-DF2": 723.0, "r²SCAN+rVV10": 723.0, "optB88-vdW": 748.0}, {"member": "H2O2", "note": "None up to 923 K in RPBE. With shared crowding, 773 K. The cycles already deposit from 473 K in rev-vdW-DF2 (solid C), 523 K in r²SCAN+rVV10 (solid C) and 448 K in optB88-vdW (solid C), and only the favouring of that solid keeps this from counting. How much of it would form wasn't calculated. At 325 °C rev-vdW-DF2 favours solid C after Cu(hfac)(cod), by 1.33 eV an atom; and CuO after H2O2, by 0.27 eV an atom. The model keeps such atoms on top, for another dose to remove, so a real film may be less pure, or that solid. As the precursor lands, a ligand already lets go of much of its hold on the metal, so its binding includes that, and its first barriers aren't those of the whole molecule. Whether a search finds such a form is partly chance, and can make similar precursors' binding differ by over 2 eV. The precursor's carbon has no sink in the model's main runs, so any that stays shuts the face, and limits the growth by assumption. A lack of deposition by the precursor alone, or a window's upper end, is therefore no sign that it's stable. In the other limit, if its carbon can also become graphite with no barrier, which may be too easy, the precursor alone first goes on depositing at 50 °C in rev-vdW-DF2. Only bare C atoms and chains become graphite, so any other fragments can jam the face, and delay that by over 100 K. Growth counts as self-limited at 225 to 650 °C in optB88-vdW, though it's unlimited at a lower temperature. Only thresholds tell the two apart, so it may still rise in step with the dose. At 250 °C in r²SCAN+rVV10 the cycles don't settle, but swing, and their mean is given. Such swings need the model's uniform layer, and may not be real. Near or below the simulated amounts of O*, DFT's layers rebuild the face or react, so their saturation is unsure, and a real face may go on reacting.", "rev-vdW-DF2": 498.0, "r²SCAN+rVV10": 548.0, "optB88-vdW": 498.0}, {"member": "HCHO", "note": "None up to 923 K in RPBE. Perhaps lower in rev-vdW-DF2, r²SCAN+rVV10 and optB88-vdW. As the precursor lands, a ligand already lets go of much of its hold on the metal, so its binding includes that, and its first barriers aren't those of the whole molecule. Whether a search finds such a form is partly chance, and can make similar precursors' binding differ by over 2 eV. The precursor's carbon has no sink in the model's main runs, so any that stays shuts the face, and limits the growth by assumption. A lack of deposition by the precursor alone, or a window's upper end, is therefore no sign that it's stable. In the other limit, if its carbon can also become graphite with no barrier, which may be too easy, the precursor alone first goes on depositing at 50 °C in rev-vdW-DF2. Only bare C atoms and chains become graphite, so any other fragments can jam the face, and delay that by over 100 K. Growth counts as self-limited at 200 to 300 and 475 to 650 °C in rev-vdW-DF2; 200 and 375 to 650 °C in r²SCAN+rVV10; 225 to 375 and 575 to 650 °C in optB88-vdW, though it's unlimited at a lower temperature. Only thresholds tell the two apart, so it may still rise in step with the dose. ", "rev-vdW-DF2": 323.0, "r²SCAN+rVV10": 323.0, "optB88-vdW": 323.0}, {"member": "HCOOH", "note": "None up to 923 K in RPBE. Perhaps lower in rev-vdW-DF2, r²SCAN+rVV10 and optB88-vdW. At 350 °C rev-vdW-DF2 favours solid C after Cu(hfac)(cod), by 1.81 eV an atom. The model keeps such atoms on top, for another dose to remove, so a real film may be less pure, or that solid. As the precursor lands, a ligand already lets go of much of its hold on the metal, so its binding includes that, and its first barriers aren't those of the whole molecule. Whether a search finds such a form is partly chance, and can make similar precursors' binding differ by over 2 eV. The precursor's carbon has no sink in the model's main runs, so any that stays shuts the face, and limits the growth by assumption. A lack of deposition by the precursor alone, or a window's upper end, is therefore no sign that it's stable. In the other limit, if its carbon can also become graphite with no barrier, which may be too easy, the precursor alone first goes on depositing at 50 °C in rev-vdW-DF2. Only bare C atoms and chains become graphite, so any other fragments can jam the face, and delay that by over 100 K. Growth counts as self-limited at 275 to 650 °C in rev-vdW-DF2; 200 to 650 °C in r²SCAN+rVV10; 350 to 650 °C in optB88-vdW, though it's unlimited at a lower temperature. Only thresholds tell the two apart, so it may still rise in step with the dose.", "rev-vdW-DF2": 323.0, "r²SCAN+rVV10": 323.0, "optB88-vdW": 323.0}, {"member": "HI and then H2", "note": "None up to 923 K in RPBE. Perhaps lower in rev-vdW-DF2. With shared crowding, 673 K. The cycles already deposit from 323 K in r²SCAN+rVV10 (solid CuI) and 323 K in optB88-vdW (solid CuI), and only the favouring of that solid keeps this from counting. How much of it would form wasn't calculated. At 400 °C rev-vdW-DF2 favours solid C after Cu(hfac)(cod), by 1.83 eV an atom. The model keeps such atoms on top, for another dose to remove, so a real film may be less pure, or that solid. As the precursor lands, a ligand already lets go of much of its hold on the metal, so its binding includes that, and its first barriers aren't those of the whole molecule. Whether a search finds such a form is partly chance, and can make similar precursors' binding differ by over 2 eV. The precursor's carbon has no sink in the model's main runs, so any that stays shuts the face, and limits the growth by assumption. A lack of deposition by the precursor alone, or a window's upper end, is therefore no sign that it's stable. In the other limit, if its carbon can also become graphite with no barrier, which may be too easy, the precursor alone first goes on depositing at 50 °C in rev-vdW-DF2. Only bare C atoms and chains become graphite, so any other fragments can jam the face, and delay that by over 100 K. CuF leaves as fast as its vapour pressure in the model allows at 625 to 650 °C in r²SCAN+rVV10. That rate is an upper bound, and the pressure can be several powers of ten off, so any etching, onset or end of growth there is unsure. Only thresholds tell the two apart, so it may still rise in step with the dose. Up to 400 °C the film is etched as CuI in only some functionals (250 to 400 °C in RPBE), so that may be their error. At 250 °C that gas's vapour pressure is about 1e-9 Pa in rev-vdW-DF2, 1e-13 Pa in r²SCAN+rVV10, 1e-9 Pa in optB88-vdW and 1e-1 Pa in RPBE.", "rev-vdW-DF2": 323.0}, {"member": "N2H4", "note": "None up to 923 K in RPBE. With shared crowding, 498 K. The cycles already deposit from 323 K in rev-vdW-DF2 (solid Cu3N), 323 K in r²SCAN+rVV10 (solid Cu3N) and 323 K in optB88-vdW (solid Cu3N), and only the favouring of that solid keeps this from counting. How much of it would form wasn't calculated. As the precursor lands, a ligand already lets go of much of its hold on the metal, so its binding includes that, and its first barriers aren't those of the whole molecule. Whether a search finds such a form is partly chance, and can make similar precursors' binding differ by over 2 eV. The precursor's carbon has no sink in the model's main runs, so any that stays shuts the face, and limits the growth by assumption. A lack of deposition by the precursor alone, or a window's upper end, is therefore no sign that it's stable. In the other limit, if its carbon can also become graphite with no barrier, which may be too easy, the precursor alone first goes on depositing at 50 °C in rev-vdW-DF2. Only bare C atoms and chains become graphite, so any other fragments can jam the face, and delay that by over 100 K. Growth counts as self-limited at 125 to 225 and 450 to 650 °C in rev-vdW-DF2; 475 to 650 °C in r²SCAN+rVV10; 225 and 400 to 650 °C in optB88-vdW, though it's unlimited at a lower temperature. Only thresholds tell the two apart, so it may still rise in step with the dose. Near or below the simulated amounts of N*, DFT's layers rebuild the face or react, so their saturation is unsure, and a real face may go on reacting.", "rev-vdW-DF2": 798.0, "r²SCAN+rVV10": 823.0, "optB88-vdW": 798.0}, {"member": "N2O", "note": "None up to 923 K in r²SCAN+rVV10 and RPBE. At 600 °C rev-vdW-DF2 favours solid C after Cu(hfac)(cod), by 1.33 eV an atom; and Cu2O after N2O, by 0.03 eV an atom. The model keeps such atoms on top, for another dose to remove, so a real film may be less pure, or that solid. As the precursor lands, a ligand already lets go of much of its hold on the metal, so its binding includes that, and its first barriers aren't those of the whole molecule. Whether a search finds such a form is partly chance, and can make similar precursors' binding differ by over 2 eV. The precursor's carbon has no sink in the model's main runs, so any that stays shuts the face, and limits the growth by assumption. A lack of deposition by the precursor alone, or a window's upper end, is therefore no sign that it's stable. In the other limit, if its carbon can also become graphite with no barrier, which may be too easy, the precursor alone first goes on depositing at 50 °C in rev-vdW-DF2. Only bare C atoms and chains become graphite, so any other fragments can jam the face, and delay that by over 100 K. Near or below the simulated amounts of O*, DFT's layers rebuild the face or react, so their saturation is unsure, and a real face may go on reacting.", "rev-vdW-DF2": 873.0, "optB88-vdW": 923.0}, {"member": "NH3", "note": "None up to 923 K in RPBE. Perhaps lower in rev-vdW-DF2 and r²SCAN+rVV10. The cycles already deposit from 323 K in optB88-vdW (solid Cu3N), and only the favouring of that solid keeps this from counting. How much of it would form wasn't calculated. At 50 °C rev-vdW-DF2 favours solid Cu3N (which is unstable to its elements at 300 °C, and so stands for an impure film) after NH3, by 0.03 eV an atom. The model keeps such atoms on top, for another dose to remove, so a real film may be less pure, or that solid. As the precursor lands, a ligand already lets go of much of its hold on the metal, so its binding includes that, and its first barriers aren't those of the whole molecule. Whether a search finds such a form is partly chance, and can make similar precursors' binding differ by over 2 eV. The precursor's carbon has no sink in the model's main runs, so any that stays shuts the face, and limits the growth by assumption. A lack of deposition by the precursor alone, or a window's upper end, is therefore no sign that it's stable. In the other limit, if its carbon can also become graphite with no barrier, which may be too easy, the precursor alone first goes on depositing at 50 °C in rev-vdW-DF2. Only bare C atoms and chains become graphite, so any other fragments can jam the face, and delay that by over 100 K. Growth counts as self-limited at 450 to 650 °C in rev-vdW-DF2; 450 to 650 °C in r²SCAN+rVV10; 450 to 650 °C in optB88-vdW, though it's unlimited at a lower temperature. Only thresholds tell the two apart, so it may still rise in step with the dose. ", "rev-vdW-DF2": 323.0, "r²SCAN+rVV10": 323.0, "optB88-vdW": 848.0}, {"member": "NH3 and then H2", "note": "None up to 923 K in RPBE. Perhaps lower in rev-vdW-DF2 and r²SCAN+rVV10. The cycles already deposit from 323 K in optB88-vdW (solid Cu3N), and only the favouring of that solid keeps this from counting. How much of it would form wasn't calculated. As the precursor lands, a ligand already lets go of much of its hold on the metal, so its binding includes that, and its first barriers aren't those of the whole molecule. Whether a search finds such a form is partly chance, and can make similar precursors' binding differ by over 2 eV. The precursor's carbon has no sink in the model's main runs, so any that stays shuts the face, and limits the growth by assumption. A lack of deposition by the precursor alone, or a window's upper end, is therefore no sign that it's stable. In the other limit, if its carbon can also become graphite with no barrier, which may be too easy, the precursor alone first goes on depositing at 50 °C in rev-vdW-DF2. Only bare C atoms and chains become graphite, so any other fragments can jam the face, and delay that by over 100 K. Growth counts as self-limited at 200 to 650 °C in rev-vdW-DF2; 250 to 650 °C in r²SCAN+rVV10; 225 to 650 °C in optB88-vdW, though it's unlimited at a lower temperature. Only thresholds tell the two apart, so it may still rise in step with the dose. ", "rev-vdW-DF2": 323.0, "r²SCAN+rVV10": 323.0, "optB88-vdW": 723.0}, {"member": "O2", "note": "None up to 923 K in r²SCAN+rVV10 and RPBE. With shared crowding, 873 K. At 625 °C rev-vdW-DF2 favours solid C after Cu(hfac)(cod), by 1.43 eV an atom; and Cu2O after O2, by 0.16 eV an atom. The model keeps such atoms on top, for another dose to remove, so a real film may be less pure, or that solid. With O2 or O3 alone, all 12 checked published processes of Co, Cu, Ni and W gave oxides, which can't grow in these cycles, so the growth of metallic Cu is probably false. As the precursor lands, a ligand already lets go of much of its hold on the metal, so its binding includes that, and its first barriers aren't those of the whole molecule. Whether a search finds such a form is partly chance, and can make similar precursors' binding differ by over 2 eV. The precursor's carbon has no sink in the model's main runs, so any that stays shuts the face, and limits the growth by assumption. A lack of deposition by the precursor alone, or a window's upper end, is therefore no sign that it's stable. In the other limit, if its carbon can also become graphite with no barrier, which may be too easy, the precursor alone first goes on depositing at 50 °C in rev-vdW-DF2. Only bare C atoms and chains become graphite, so any other fragments can jam the face, and delay that by over 100 K. Near or below the simulated amounts of O*, DFT's layers rebuild the face or react, so their saturation is unsure, and a real face may go on reacting.", "rev-vdW-DF2": 898.0, "optB88-vdW": 923.0}, {"member": "O2 and then H2", "note": "None up to 923 K in RPBE. With shared crowding, 673 K. The cycles already deposit from 448 K in rev-vdW-DF2 (solid C) and 448 K in optB88-vdW (solid C), and only the favouring of that solid keeps this from counting. How much of it would form wasn't calculated. At 375 °C rev-vdW-DF2 favours solid C after Cu(hfac)(cod), by 1.38 eV an atom; and C after O2, by 2.08 eV an atom. The model keeps such atoms on top, for another dose to remove, so a real film may be less pure, or that solid. As the precursor lands, a ligand already lets go of much of its hold on the metal, so its binding includes that, and its first barriers aren't those of the whole molecule. Whether a search finds such a form is partly chance, and can make similar precursors' binding differ by over 2 eV. The precursor's carbon has no sink in the model's main runs, so any that stays shuts the face, and limits the growth by assumption. A lack of deposition by the precursor alone, or a window's upper end, is therefore no sign that it's stable. In the other limit, if its carbon can also become graphite with no barrier, which may be too easy, the precursor alone first goes on depositing at 50 °C in rev-vdW-DF2. Only bare C atoms and chains become graphite, so any other fragments can jam the face, and delay that by over 100 K. Growth counts as self-limited at 225 and 325 to 650 °C in optB88-vdW, though it's unlimited at a lower temperature. Only thresholds tell the two apart, so it may still rise in step with the dose. At 225 °C in optB88-vdW the cycles don't settle, but swing, and their mean is given. Such swings need the model's uniform layer, and may not be real. Near or below the simulated amounts of O*, DFT's layers rebuild the face or react, so their saturation is unsure, and a real face may go on reacting.", "r²SCAN+rVV10": 423.0, "optB88-vdW": 498.0}, {"member": "O2 and then NH3", "note": "None up to 923 K in RPBE. How much of it would form wasn't calculated. At 350 °C rev-vdW-DF2 favours solid C after Cu(hfac)(cod), by 1.54 eV an atom; and C after O2, by 2.12 eV an atom. The model keeps such atoms on top, for another dose to remove, so a real film may be less pure, or that solid. As the precursor lands, a ligand already lets go of much of its hold on the metal, so its binding includes that, and its first barriers aren't those of the whole molecule. Whether a search finds such a form is partly chance, and can make similar precursors' binding differ by over 2 eV. The precursor's carbon has no sink in the model's main runs, so any that stays shuts the face, and limits the growth by assumption. A lack of deposition by the precursor alone, or a window's upper end, is therefore no sign that it's stable. In the other limit, if its carbon can also become graphite with no barrier, which may be too easy, the precursor alone first goes on depositing at 50 °C in rev-vdW-DF2. Only bare C atoms and chains become graphite, so any other fragments can jam the face, and delay that by over 100 K. Only thresholds tell the two apart, so it may still rise in step with the dose. At 200 to 225 °C in r²SCAN+rVV10 the cycles don't settle, but swing, and their mean is given. Such swings need the model's uniform layer, and may not be real. Near or below the simulated amounts of NH* and O*, DFT's layers rebuild the face or react, so their saturation is unsure, and a real face may go on reacting.", "rev-vdW-DF2": 448.0}, {"member": "O3", "note": "None up to 923 K in r²SCAN+rVV10 and RPBE. With shared crowding, 823 K. At 625 °C rev-vdW-DF2 favours solid C after Cu(hfac)(cod), by 1.43 eV an atom; and CuO after O3, by 0.52 eV an atom. The model keeps such atoms on top, for another dose to remove, so a real film may be less pure, or that solid. With O2 or O3 alone, all 12 checked published processes of Co, Cu, Ni and W gave oxides, which can't grow in these cycles, so the growth of metallic Cu is probably false. As the precursor lands, a ligand already lets go of much of its hold on the metal, so its binding includes that, and its first barriers aren't those of the whole molecule. Whether a search finds such a form is partly chance, and can make similar precursors' binding differ by over 2 eV. The precursor's carbon has no sink in the model's main runs, so any that stays shuts the face, and limits the growth by assumption. A lack of deposition by the precursor alone, or a window's upper end, is therefore no sign that it's stable. In the other limit, if its carbon can also become graphite with no barrier, which may be too easy, the precursor alone first goes on depositing at 50 °C in rev-vdW-DF2. Only bare C atoms and chains become graphite, so any other fragments can jam the face, and delay that by over 100 K. CuO leaves as fast as its vapour pressure in the model allows at 600 to 650 °C in RPBE. That rate is an upper bound, and the pressure can be several powers of ten off, so any etching, onset or end of growth there is unsure. Near or below the simulated amounts of O*, DFT's layers rebuild the face or react, so their saturation is unsure, and a real face may go on reacting.", "rev-vdW-DF2": 898.0, "optB88-vdW": 923.0}, {"member": "O3 and then H2", "note": "None up to 923 K in RPBE. With shared crowding, 798 K. The cycles already deposit from 448 K in rev-vdW-DF2 (solid C) and 473 K in optB88-vdW (solid C), and only the favouring of that solid keeps this from counting. How much of it would form wasn't calculated. At 375 °C rev-vdW-DF2 favours solid C after Cu(hfac)(cod), by 1.38 eV an atom; and C after O3, by 1.69 eV an atom. The model keeps such atoms on top, for another dose to remove, so a real film may be less pure, or that solid. As the precursor lands, a ligand already lets go of much of its hold on the metal, so its binding includes that, and its first barriers aren't those of the whole molecule. Whether a search finds such a form is partly chance, and can make similar precursors' binding differ by over 2 eV. The precursor's carbon has no sink in the model's main runs, so any that stays shuts the face, and limits the growth by assumption. A lack of deposition by the precursor alone, or a window's upper end, is therefore no sign that it's stable. In the other limit, if its carbon can also become graphite with no barrier, which may be too easy, the precursor alone first goes on depositing at 50 °C in rev-vdW-DF2. Only bare C atoms and chains become graphite, so any other fragments can jam the face, and delay that by over 100 K. CuO leaves as fast as its vapour pressure in the model allows at 600 to 650 °C in RPBE. That rate is an upper bound, and the pressure can be several powers of ten off, so any etching, onset or end of growth there is unsure. Growth counts as self-limited at 225 and 325 to 650 °C in optB88-vdW, though it's unlimited at a lower temperature. Only thresholds tell the two apart, so it may still rise in step with the dose. Such swings need the model's uniform layer, and may not be real. Near or below the simulated amounts of O*, DFT's layers rebuild the face or react, so their saturation is unsure, and a real face may go on reacting.", "r²SCAN+rVV10": 423.0, "optB88-vdW": 498.0}, {"member": "Si2H6", "note": "None up to 923 K in rev-vdW-DF2, r²SCAN+rVV10, optB88-vdW and RPBE. The cycles already deposit from 323 K in rev-vdW-DF2 (solid Si), 323 K in r²SCAN+rVV10 (solid Si) and 323 K in optB88-vdW (solid Si), and only the favouring of that solid keeps this from counting. How much of it would form wasn't calculated. As the precursor lands, a ligand already lets go of much of its hold on the metal, so its binding includes that, and its first barriers aren't those of the whole molecule. Whether a search finds such a form is partly chance, and can make similar precursors' binding differ by over 2 eV. The precursor's carbon has no sink in the model's main runs, so any that stays shuts the face, and limits the growth by assumption. A lack of deposition by the precursor alone, or a window's upper end, is therefore no sign that it's stable. In the other limit, if its carbon can also become graphite with no barrier, which may be too easy, the precursor alone first goes on depositing at 50 °C in rev-vdW-DF2. Only bare C atoms and chains become graphite, so any other fragments can jam the face, and delay that by over 100 K. Growth counts as self-limited at 225 °C in optB88-vdW, though it's unlimited at a lower temperature. Only thresholds tell the two apart, so it may still rise in step with the dose."}, {"member": "SiH(CH3)3", "note": "None up to 923 K in RPBE. Perhaps lower in rev-vdW-DF2, r²SCAN+rVV10 and optB88-vdW. As the precursor lands, a ligand already lets go of much of its hold on the metal, so its binding includes that, and its first barriers aren't those of the whole molecule. Whether a search finds such a form is partly chance, and can make similar precursors' binding differ by over 2 eV. The precursor's carbon has no sink in the model's main runs, so any that stays shuts the face, and limits the growth by assumption. A lack of deposition by the precursor alone, or a window's upper end, is therefore no sign that it's stable. In the other limit, if its carbon can also become graphite with no barrier, which may be too easy, the precursor alone first goes on depositing at 50 °C in rev-vdW-DF2. Only bare C atoms and chains become graphite, so any other fragments can jam the face, and delay that by over 100 K. Only thresholds tell the two apart, so it may still rise in step with the dose.", "rev-vdW-DF2": 323.0, "r²SCAN+rVV10": 323.0, "optB88-vdW": 323.0}, {"member": "SiH4", "note": "None up to 923 K in rev-vdW-DF2, r²SCAN+rVV10, optB88-vdW and RPBE. The cycles already deposit from 323 K in rev-vdW-DF2 (solid Si), 323 K in r²SCAN+rVV10 (solid Si) and 323 K in optB88-vdW (solid Si), and only the favouring of that solid keeps this from counting. How much of it would form wasn't calculated. As the precursor lands, a ligand already lets go of much of its hold on the metal, so its binding includes that, and its first barriers aren't those of the whole molecule. Whether a search finds such a form is partly chance, and can make similar precursors' binding differ by over 2 eV. The precursor's carbon has no sink in the model's main runs, so any that stays shuts the face, and limits the growth by assumption. A lack of deposition by the precursor alone, or a window's upper end, is therefore no sign that it's stable. In the other limit, if its carbon can also become graphite with no barrier, which may be too easy, the precursor alone first goes on depositing at 50 °C in rev-vdW-DF2. Only bare C atoms and chains become graphite, so any other fragments can jam the face, and delay that by over 100 K. Only thresholds tell the two apart, so it may still rise in step with the dose."}, {"member": "Zn(C2H5)2", "note": "None up to 923 K in RPBE. Perhaps lower in rev-vdW-DF2 and optB88-vdW. With shared crowding, 573 K. As the precursor lands, a ligand already lets go of much of its hold on the metal, so its binding includes that, and its first barriers aren't those of the whole molecule. Whether a search finds such a form is partly chance, and can make similar precursors' binding differ by over 2 eV. The precursor's carbon has no sink in the model's main runs, so any that stays shuts the face, and limits the growth by assumption. A lack of deposition by the precursor alone, or a window's upper end, is therefore no sign that it's stable. In the other limit, if its carbon can also become graphite with no barrier, which may be too easy, the precursor alone first goes on depositing at 50 °C in rev-vdW-DF2. Only bare C atoms and chains become graphite, so any other fragments can jam the face, and delay that by over 100 K. Zn leaves as fast as its vapour pressure in the model allows at 100 °C in rev-vdW-DF2; 200 to 650 °C in r²SCAN+rVV10. That rate is an upper bound, and the pressure can be several powers of ten off, so any etching, onset or end of growth there is unsure. At 200 to 250 °C in rev-vdW-DF2; 325 °C in optB88-vdW growth counts as unlimited only because it's over 30 atoms a nm². It may be saturated, since one layer of Zn can reduce about 45 of a monohalide. Growth counts as self-limited at 275 to 650 °C in rev-vdW-DF2; 350 to 650 °C in optB88-vdW, though it's unlimited at a lower temperature. Only thresholds tell the two apart, so it may still rise in step with the dose.", "rev-vdW-DF2": 323.0, "r²SCAN+rVV10": 923.0, "optB88-vdW": 323.0}, {"member": "chd", "note": "None up to 923 K in RPBE. Perhaps lower in rev-vdW-DF2, r²SCAN+rVV10 and optB88-vdW. At 350 °C rev-vdW-DF2 favours solid C after Cu(hfac)(cod), by 1.81 eV an atom. The model keeps such atoms on top, for another dose to remove, so a real film may be less pure, or that solid. As the precursor lands, a ligand already lets go of much of its hold on the metal, so its binding includes that, and its first barriers aren't those of the whole molecule. Whether a search finds such a form is partly chance, and can make similar precursors' binding differ by over 2 eV. The precursor's carbon has no sink in the model's main runs, so any that stays shuts the face, and limits the growth by assumption. A lack of deposition by the precursor alone, or a window's upper end, is therefore no sign that it's stable. In the other limit, if its carbon can also become graphite with no barrier, which may be too easy, the precursor alone first goes on depositing at 50 °C in rev-vdW-DF2. Only bare C atoms and chains become graphite, so any other fragments can jam the face, and delay that by over 100 K. Growth counts as self-limited at 275 to 650 °C in rev-vdW-DF2; 200 to 650 °C in r²SCAN+rVV10; 275 and 350 °C in optB88-vdW, though it's unlimited at a lower temperature. Only thresholds tell the two apart, so it may still rise in step with the dose. ", "rev-vdW-DF2": 323.0, "r²SCAN+rVV10": 323.0, "optB88-vdW": 323.0}]}, {"quantity": "the width of the film's window of self-limited growth up to 400 °C, in K (25 for each temperature in it)", "methods_and_checks": ["Our own mean-field simulations of thermal ALD on one face of the film, every 25 °C from 50 to 650 °C, with rate constants from plane-wave DFT: rev-vdW-DF2's structures and vibrations, and each functional's single points. Doses are 10 Pa of the precursor for 2 s and 100 Pa of each co-reactant for 10 s. optB88-vdW is close kin to rev-vdW-DF2, and RPBE has no dispersion, which can give a molecule a false barrier to landing. The model has only the film's own surface and buries free carbon only where a quantity says so, so it can miss the decomposition that ends a real window. It assumes that by-products never return, so that an uphill cycle can run, that a dose of Si or B limits itself, and that just one layer of a compound film can react in a cycle, and mixes freely. It also assumes that H and a co-reactant's own species don't crowd the precursor's, though in DFT's layers they do. Many windows rest on that, so a note gives rev-vdW-DF2's value with shared crowding where it differs. Each cycle has its own list of steps, whose choice can change a carbon-bearing precursor's growth hundreds of times, and decide whether there is any. A full layer can jam, since a step's products need their whole size in it, which can give a false lack of growth. Growth can be very sensitive to those sizes: making one residue 7% smaller cut one cycle's a hundredfold, and giving fragments that differ only in H their own sizes, in place of one, moved some onsets by over 200 K, in several functionals alike. Growth counts as the film's where it's near its composition, the precursor doesn't go on depositing with its residues, and no one foreign solid stays favoured, with over one atom a nm² of its foreign elements on the face, through all the doses (in unlimited growth, the precursor's) of the last cycle, or of most of the last ones where they swing. One usually is after some dose, so a real film may be impure. Growth doesn't count as self-limited where a longer dose of the precursor, or of a co-reactant with Al or Zn, was found to raise the deposit steeply, to several layers. All four functionals put every checked deposition from a halide, a carbonyl or RuO4 too far uphill, by about half of its enthalpy's mean size, so a lack of growth, or etching, may be false even where they agree. This model missed our pass mark against published processes (70% of each outcome right, and temperatures within 50 K, better than guessing their median and 75% in order). So did an earlier version, whose cases guided its changes. It ran at its own doses, on flat faces, and is fitted to no case, but wasn't built blind to any. Growth counted, self-limited or not, at any temperature that the paper tried, unless one foreign solid stayed favoured. The figures are rev-vdW-DF2's. Its new cases are too few for a pass. Of 6 processes that grew the metal, it grew it in 3, but all of those are just old cases with one more dose. In 6 that grew an oxide or a nitride, it grew no metal, but nothing else either. For 7 precursors, its temperatures of decomposition were a mean 219 K from the published ones (42% of the absolute temperature; +162 K with its sign), or 120 K (23%; +40 K) if their carbon can become graphite, against 85 K for guessing their median. Many of the published ones are only upper bounds, and one is disputed. On the old cases, which are no test of the changes, it grew the metal in 19 of the 24 that did (RPBE in 4, and rev-vdW-DF2 in 2 if every adsorbate crowds every other), and wrongly in 3 of the 11 that didn't. It was off by 78 K (16%; +58 K) in 18 lowest reported temperatures of growth, against 47 K for guessing, and by 267 K (50%; +255 K) in 8 of decomposition, or 126 K (24%; +37 K) with graphite, against 86 K. Temperatures outside 50 to 650 °C count as those ends, and without graphite 9 of the 15 precursors didn't decompose below 650 °C. Most of the processes that grew the metal burn the ligands of Ru, Rh or Ir, and none confirms the model's growth from a chloride, or of a silicide or an aluminide. The model also missed our pass mark on published processes for Co, Cu, Ni, Pt, W and four nitrides, with no silicide or aluminide among them. They were listed beforehand, but the model was then changed after runs on closely related cycles, and a few weren't calculated. In rev-vdW-DF2 it grew the metal in 13 of 15 that did (7 if every adsorbate crowds every other, and 4 in RPBE), though two of those were only a Cu precursor's own decomposition. The count stayed at 13 until more of nitrogen's steps were added, which made it 14, but that came after these results had been seen, so the gain is no test. It grew the metal in just 2 of 12 more that had been set aside as poorer tests. It grew a conducting nitride in 2 of 10 that did, and only from 450 °C. Of 28 that gave an oxide, another nitride or nothing, it wrongly grew the conductor in 11 (4 with that crowding), and nothing in 14. With O₂ or O₃ as the only co-reactant, all 12 processes of Co, Cu, Ni and W really gave oxides, but it gave the metal in 7. It was off by a mean 122 K (23% of the absolute temperature; +89 K with its sign) in 11 lowest reported temperatures of growth, most of all on the nitrides, against 79 K for guessing their median. In 11 temperatures of decomposition, many only bounds and none on Cu or Ni, it was off by 264 K (51%; +264 K), or 135 K (26%; +84 K) with graphite, against 66 K. Those figures count as 650 °C the 2 that didn't grow below that, and the 7 that didn't decompose (1 with graphite)."], "members": [{"member": "(CH3)2NNH2", "note": "As the precursor lands, a ligand already lets go of much of its hold on the metal, so its binding includes that, and its first barriers aren't those of the whole molecule. Whether a search finds such a form is partly chance, and can make similar precursors' binding differ by over 2 eV. The precursor's carbon has no sink in the model's main runs, so any that stays shuts the face, and limits the growth by assumption. A lack of deposition by the precursor alone, or a window's upper end, is therefore no sign that it's stable. In the other limit, if its carbon can also become graphite with no barrier, which may be too easy, the precursor alone first goes on depositing at 50 °C in rev-vdW-DF2. Only bare C atoms and chains become graphite, so any other fragments can jam the face, and delay that by over 100 K. Only thresholds tell the two apart, so it may still rise in step with the dose. Near or below the simulated amounts of NH* and N*, DFT's layers rebuild the face or react, so their saturation is unsure, and a real face may go on reacting.", "rev-vdW-DF2": 0.0, "r²SCAN+rVV10": 0.0, "optB88-vdW": 75.0, "RPBE": 0.0}, {"member": "(CH3)3CNH2", "note": "As the precursor lands, a ligand already lets go of much of its hold on the metal, so its binding includes that, and its first barriers aren't those of the whole molecule. Whether a search finds such a form is partly chance, and can make similar precursors' binding differ by over 2 eV. The precursor's carbon has no sink in the model's main runs, so any that stays shuts the face, and limits the growth by assumption. A lack of deposition by the precursor alone, or a window's upper end, is therefore no sign that it's stable. In the other limit, if its carbon can also become graphite with no barrier, which may be too easy, the precursor alone first goes on depositing at 50 °C in rev-vdW-DF2. Only bare C atoms and chains become graphite, so any other fragments can jam the face, and delay that by over 100 K. Only thresholds tell the two apart, so it may still rise in step with the dose.", "rev-vdW-DF2": 0.0, "r²SCAN+rVV10": 0.0, "optB88-vdW": 0.0, "RPBE": 0.0}, {"member": "Al(CH3)3", "note": "As the precursor lands, a ligand already lets go of much of its hold on the metal, so its binding includes that, and its first barriers aren't those of the whole molecule. Whether a search finds such a form is partly chance, and can make similar precursors' binding differ by over 2 eV. The precursor's carbon has no sink in the model's main runs, so any that stays shuts the face, and limits the growth by assumption. A lack of deposition by the precursor alone, or a window's upper end, is therefore no sign that it's stable. In the other limit, if its carbon can also become graphite with no barrier, which may be too easy, the precursor alone first goes on depositing at 50 °C in rev-vdW-DF2. Only bare C atoms and chains become graphite, so any other fragments can jam the face, and delay that by over 100 K. Growth counts as self-limited at 200 to 350 °C in rev-vdW-DF2; 200 and 250 °C in r²SCAN+rVV10; 200 to 375 °C in optB88-vdW, though it's unlimited at a lower temperature. Only thresholds tell the two apart, so it may still rise in step with the dose. At 375 °C in rev-vdW-DF2 the cycles don't settle, but swing, and their mean is given. Such swings need the model's uniform layer, and may not be real.", "rev-vdW-DF2": 0.0, "r²SCAN+rVV10": 0.0, "optB88-vdW": 0.0, "RPBE": 0.0}, {"member": "AlH3(N(CH3)3)", "note": "As the precursor lands, a ligand already lets go of much of its hold on the metal, so its binding includes that, and its first barriers aren't those of the whole molecule. Whether a search finds such a form is partly chance, and can make similar precursors' binding differ by over 2 eV. The precursor's carbon has no sink in the model's main runs, so any that stays shuts the face, and limits the growth by assumption. A lack of deposition by the precursor alone, or a window's upper end, is therefore no sign that it's stable. In the other limit, if its carbon can also become graphite with no barrier, which may be too easy, the precursor alone first goes on depositing at 50 °C in rev-vdW-DF2. Only bare C atoms and chains become graphite, so any other fragments can jam the face, and delay that by over 100 K.", "rev-vdW-DF2": 0.0, "r²SCAN+rVV10": 0.0, "optB88-vdW": 0.0, "RPBE": 0.0}, {"member": "B2H6", "note": "As the precursor lands, a ligand already lets go of much of its hold on the metal, so its binding includes that, and its first barriers aren't those of the whole molecule. Whether a search finds such a form is partly chance, and can make similar precursors' binding differ by over 2 eV. The precursor's carbon has no sink in the model's main runs, so any that stays shuts the face, and limits the growth by assumption. A lack of deposition by the precursor alone, or a window's upper end, is therefore no sign that it's stable. In the other limit, if its carbon can also become graphite with no barrier, which may be too easy, the precursor alone first goes on depositing at 50 °C in rev-vdW-DF2. Only bare C atoms and chains become graphite, so any other fragments can jam the face, and delay that by over 100 K. It may be saturated, since one layer of Si or B can reduce about 40. Growth counts as self-limited at 225 to 250 °C in rev-vdW-DF2; 200 to 250 °C in r²SCAN+rVV10; 275 to 300 °C in optB88-vdW, though it's unlimited at a lower temperature. Only thresholds tell the two apart, so it may still rise in step with the dose.", "rev-vdW-DF2": 0.0, "r²SCAN+rVV10": 0.0, "optB88-vdW": 0.0, "RPBE": 0.0}, {"member": "CH3CH(CH3)OH", "note": "As the precursor lands, a ligand already lets go of much of its hold on the metal, so its binding includes that, and its first barriers aren't those of the whole molecule. Whether a search finds such a form is partly chance, and can make similar precursors' binding differ by over 2 eV. The precursor's carbon has no sink in the model's main runs, so any that stays shuts the face, and limits the growth by assumption. A lack of deposition by the precursor alone, or a window's upper end, is therefore no sign that it's stable. In the other limit, if its carbon can also become graphite with no barrier, which may be too easy, the precursor alone first goes on depositing at 50 °C in rev-vdW-DF2. Only bare C atoms and chains become graphite, so any other fragments can jam the face, and delay that by over 100 K. Only thresholds tell the two apart, so it may still rise in step with the dose. ", "rev-vdW-DF2": 0.0, "r²SCAN+rVV10": 0.0, "optB88-vdW": 0.0, "RPBE": 0.0}, {"member": "CH3CH2I and then H2", "note": "With shared crowding, 25 K. At 400 °C rev-vdW-DF2 favours solid C after Cu(hfac)(cod), by 1.83 eV an atom. The model keeps such atoms on top, for another dose to remove, so a real film may be less pure, or that solid. As the precursor lands, a ligand already lets go of much of its hold on the metal, so its binding includes that, and its first barriers aren't those of the whole molecule. Whether a search finds such a form is partly chance, and can make similar precursors' binding differ by over 2 eV. The precursor's carbon has no sink in the model's main runs, so any that stays shuts the face, and limits the growth by assumption. A lack of deposition by the precursor alone, or a window's upper end, is therefore no sign that it's stable. In the other limit, if its carbon can also become graphite with no barrier, which may be too easy, the precursor alone first goes on depositing at 50 °C in rev-vdW-DF2. Only bare C atoms and chains become graphite, so any other fragments can jam the face, and delay that by over 100 K. CuF leaves as fast as its vapour pressure in the model allows at 625 to 650 °C in r²SCAN+rVV10. That rate is an upper bound, and the pressure can be several powers of ten off, so any etching, onset or end of growth there is unsure. Only thresholds tell the two apart, so it may still rise in step with the dose. Up to 400 °C the film is etched as CuI in only some functionals (375 to 400 °C in RPBE), so that may be their error. At 375 °C that gas's vapour pressure is about 1e-5 Pa in rev-vdW-DF2, 1e-8 Pa in r²SCAN+rVV10, 1e-5 Pa in optB88-vdW and 1e2 Pa in RPBE.", "rev-vdW-DF2": 50.0, "optB88-vdW": 25.0, "RPBE": 0.0}, {"member": "CH3CH2OH", "note": "As the precursor lands, a ligand already lets go of much of its hold on the metal, so its binding includes that, and its first barriers aren't those of the whole molecule. Whether a search finds such a form is partly chance, and can make similar precursors' binding differ by over 2 eV. The precursor's carbon has no sink in the model's main runs, so any that stays shuts the face, and limits the growth by assumption. A lack of deposition by the precursor alone, or a window's upper end, is therefore no sign that it's stable. In the other limit, if its carbon can also become graphite with no barrier, which may be too easy, the precursor alone first goes on depositing at 50 °C in rev-vdW-DF2. Only bare C atoms and chains become graphite, so any other fragments can jam the face, and delay that by over 100 K. Growth counts as self-limited at 225 to 250 and 650 °C in rev-vdW-DF2; 200 to 275 and 600 to 650 °C in r²SCAN+rVV10; 275 to 300 °C in optB88-vdW, though it's unlimited at a lower temperature. Only thresholds tell the two apart, so it may still rise in step with the dose. At 250 °C in r²SCAN+rVV10 the cycles don't settle, but swing, and their mean is given. Such swings need the model's uniform layer, and may not be real.", "rev-vdW-DF2": 0.0, "r²SCAN+rVV10": 0.0, "optB88-vdW": 0.0, "RPBE": 0.0}, {"member": "H2", "note": "At 400 °C rev-vdW-DF2 favours solid C after Cu(hfac)(cod), by 1.83 eV an atom. The model keeps such atoms on top, for another dose to remove, so a real film may be less pure, or that solid. As the precursor lands, a ligand already lets go of much of its hold on the metal, so its binding includes that, and its first barriers aren't those of the whole molecule. Whether a search finds such a form is partly chance, and can make similar precursors' binding differ by over 2 eV. The precursor's carbon has no sink in the model's main runs, so any that stays shuts the face, and limits the growth by assumption. A lack of deposition by the precursor alone, or a window's upper end, is therefore no sign that it's stable. In the other limit, if its carbon can also become graphite with no barrier, which may be too easy, the precursor alone first goes on depositing at 50 °C in rev-vdW-DF2. Only bare C atoms and chains become graphite, so any other fragments can jam the face, and delay that by over 100 K. Only thresholds tell the two apart, so it may still rise in step with the dose.", "rev-vdW-DF2": 25.0, "optB88-vdW": 0.0, "RPBE": 0.0}, {"member": "H2O", "note": "As the precursor lands, a ligand already lets go of much of its hold on the metal, so its binding includes that, and its first barriers aren't those of the whole molecule. Whether a search finds such a form is partly chance, and can make similar precursors' binding differ by over 2 eV. The precursor's carbon has no sink in the model's main runs, so any that stays shuts the face, and limits the growth by assumption. A lack of deposition by the precursor alone, or a window's upper end, is therefore no sign that it's stable. In the other limit, if its carbon can also become graphite with no barrier, which may be too easy, the precursor alone first goes on depositing at 50 °C in rev-vdW-DF2. Only bare C atoms and chains become graphite, so any other fragments can jam the face, and delay that by over 100 K. Growth counts as self-limited at 350 to 650 °C in rev-vdW-DF2; 350 to 650 °C in r²SCAN+rVV10; 350 to 650 °C in optB88-vdW, though it's unlimited at a lower temperature. Only thresholds tell the two apart, so it may still rise in step with the dose. Near or below the simulated amounts of O*, DFT's layers rebuild the face or react, so their saturation is unsure, and a real face may go on reacting.", "rev-vdW-DF2": 0.0, "r²SCAN+rVV10": 0.0, "optB88-vdW": 0.0, "RPBE": 0.0}, {"member": "H2O2", "note": "With shared crowding, 0 K. At 325 °C rev-vdW-DF2 favours solid C after Cu(hfac)(cod), by 1.33 eV an atom; and CuO after H2O2, by 0.27 eV an atom. The model keeps such atoms on top, for another dose to remove, so a real film may be less pure, or that solid. As the precursor lands, a ligand already lets go of much of its hold on the metal, so its binding includes that, and its first barriers aren't those of the whole molecule. Whether a search finds such a form is partly chance, and can make similar precursors' binding differ by over 2 eV. The precursor's carbon has no sink in the model's main runs, so any that stays shuts the face, and limits the growth by assumption. A lack of deposition by the precursor alone, or a window's upper end, is therefore no sign that it's stable. In the other limit, if its carbon can also become graphite with no barrier, which may be too easy, the precursor alone first goes on depositing at 50 °C in rev-vdW-DF2. Only bare C atoms and chains become graphite, so any other fragments can jam the face, and delay that by over 100 K. Growth counts as self-limited at 225 to 650 °C in optB88-vdW, though it's unlimited at a lower temperature. Only thresholds tell the two apart, so it may still rise in step with the dose. At 250 °C in r²SCAN+rVV10 the cycles don't settle, but swing, and their mean is given. Such swings need the model's uniform layer, and may not be real. Near or below the simulated amounts of O*, DFT's layers rebuild the face or react, so their saturation is unsure, and a real face may go on reacting.", "rev-vdW-DF2": 200.0, "optB88-vdW": 200.0, "RPBE": 0.0}, {"member": "HCHO", "note": "As the precursor lands, a ligand already lets go of much of its hold on the metal, so its binding includes that, and its first barriers aren't those of the whole molecule. Whether a search finds such a form is partly chance, and can make similar precursors' binding differ by over 2 eV. The precursor's carbon has no sink in the model's main runs, so any that stays shuts the face, and limits the growth by assumption. A lack of deposition by the precursor alone, or a window's upper end, is therefore no sign that it's stable. In the other limit, if its carbon can also become graphite with no barrier, which may be too easy, the precursor alone first goes on depositing at 50 °C in rev-vdW-DF2. Only bare C atoms and chains become graphite, so any other fragments can jam the face, and delay that by over 100 K. Growth counts as self-limited at 200 to 300 and 475 to 650 °C in rev-vdW-DF2; 200 and 375 to 650 °C in r²SCAN+rVV10; 225 to 375 and 575 to 650 °C in optB88-vdW, though it's unlimited at a lower temperature. Only thresholds tell the two apart, so it may still rise in step with the dose. ", "rev-vdW-DF2": 0.0, "r²SCAN+rVV10": 0.0, "optB88-vdW": 0.0, "RPBE": 0.0}, {"member": "HCOOH", "note": "With shared crowding, 125 K. At 350 °C rev-vdW-DF2 favours solid C after Cu(hfac)(cod), by 1.81 eV an atom. The model keeps such atoms on top, for another dose to remove, so a real film may be less pure, or that solid. As the precursor lands, a ligand already lets go of much of its hold on the metal, so its binding includes that, and its first barriers aren't those of the whole molecule. Whether a search finds such a form is partly chance, and can make similar precursors' binding differ by over 2 eV. The precursor's carbon has no sink in the model's main runs, so any that stays shuts the face, and limits the growth by assumption. A lack of deposition by the precursor alone, or a window's upper end, is therefore no sign that it's stable. In the other limit, if its carbon can also become graphite with no barrier, which may be too easy, the precursor alone first goes on depositing at 50 °C in rev-vdW-DF2. Only bare C atoms and chains become graphite, so any other fragments can jam the face, and delay that by over 100 K. Growth counts as self-limited at 275 to 650 °C in rev-vdW-DF2; 200 to 650 °C in r²SCAN+rVV10; 350 to 650 °C in optB88-vdW, though it's unlimited at a lower temperature. Only thresholds tell the two apart, so it may still rise in step with the dose.", "r²SCAN+rVV10": 125.0, "optB88-vdW": 75.0, "RPBE": 0.0}, {"member": "HI and then H2", "note": "With shared crowding, 25 K. At 400 °C rev-vdW-DF2 favours solid C after Cu(hfac)(cod), by 1.83 eV an atom. The model keeps such atoms on top, for another dose to remove, so a real film may be less pure, or that solid. As the precursor lands, a ligand already lets go of much of its hold on the metal, so its binding includes that, and its first barriers aren't those of the whole molecule. Whether a search finds such a form is partly chance, and can make similar precursors' binding differ by over 2 eV. The precursor's carbon has no sink in the model's main runs, so any that stays shuts the face, and limits the growth by assumption. A lack of deposition by the precursor alone, or a window's upper end, is therefore no sign that it's stable. In the other limit, if its carbon can also become graphite with no barrier, which may be too easy, the precursor alone first goes on depositing at 50 °C in rev-vdW-DF2. Only bare C atoms and chains become graphite, so any other fragments can jam the face, and delay that by over 100 K. CuF leaves as fast as its vapour pressure in the model allows at 625 to 650 °C in r²SCAN+rVV10. That rate is an upper bound, and the pressure can be several powers of ten off, so any etching, onset or end of growth there is unsure. Only thresholds tell the two apart, so it may still rise in step with the dose. Up to 400 °C the film is etched as CuI in only some functionals (250 to 400 °C in RPBE), so that may be their error. At 250 °C that gas's vapour pressure is about 1e-9 Pa in rev-vdW-DF2, 1e-13 Pa in r²SCAN+rVV10, 1e-9 Pa in optB88-vdW and 1e-1 Pa in RPBE.", "rev-vdW-DF2": 50.0, "optB88-vdW": 75.0, "RPBE": 0.0}, {"member": "N2H4", "note": "As the precursor lands, a ligand already lets go of much of its hold on the metal, so its binding includes that, and its first barriers aren't those of the whole molecule. Whether a search finds such a form is partly chance, and can make similar precursors' binding differ by over 2 eV. The precursor's carbon has no sink in the model's main runs, so any that stays shuts the face, and limits the growth by assumption. A lack of deposition by the precursor alone, or a window's upper end, is therefore no sign that it's stable. In the other limit, if its carbon can also become graphite with no barrier, which may be too easy, the precursor alone first goes on depositing at 50 °C in rev-vdW-DF2. Only bare C atoms and chains become graphite, so any other fragments can jam the face, and delay that by over 100 K. Growth counts as self-limited at 125 to 225 and 450 to 650 °C in rev-vdW-DF2; 475 to 650 °C in r²SCAN+rVV10; 225 and 400 to 650 °C in optB88-vdW, though it's unlimited at a lower temperature. Only thresholds tell the two apart, so it may still rise in step with the dose. Near or below the simulated amounts of N*, DFT's layers rebuild the face or react, so their saturation is unsure, and a real face may go on reacting.", "rev-vdW-DF2": 0.0, "r²SCAN+rVV10": 0.0, "optB88-vdW": 0.0, "RPBE": 0.0}, {"member": "N2O", "note": "As the precursor lands, a ligand already lets go of much of its hold on the metal, so its binding includes that, and its first barriers aren't those of the whole molecule. Whether a search finds such a form is partly chance, and can make similar precursors' binding differ by over 2 eV. The precursor's carbon has no sink in the model's main runs, so any that stays shuts the face, and limits the growth by assumption. A lack of deposition by the precursor alone, or a window's upper end, is therefore no sign that it's stable. In the other limit, if its carbon can also become graphite with no barrier, which may be too easy, the precursor alone first goes on depositing at 50 °C in rev-vdW-DF2. Only bare C atoms and chains become graphite, so any other fragments can jam the face, and delay that by over 100 K. Near or below the simulated amounts of O*, DFT's layers rebuild the face or react, so their saturation is unsure, and a real face may go on reacting.", "rev-vdW-DF2": 0.0, "r²SCAN+rVV10": 0.0, "optB88-vdW": 0.0, "RPBE": 0.0}, {"member": "NH3", "note": "As the precursor lands, a ligand already lets go of much of its hold on the metal, so its binding includes that, and its first barriers aren't those of the whole molecule. Whether a search finds such a form is partly chance, and can make similar precursors' binding differ by over 2 eV. The precursor's carbon has no sink in the model's main runs, so any that stays shuts the face, and limits the growth by assumption. A lack of deposition by the precursor alone, or a window's upper end, is therefore no sign that it's stable. In the other limit, if its carbon can also become graphite with no barrier, which may be too easy, the precursor alone first goes on depositing at 50 °C in rev-vdW-DF2. Only bare C atoms and chains become graphite, so any other fragments can jam the face, and delay that by over 100 K. Growth counts as self-limited at 450 to 650 °C in rev-vdW-DF2; 450 to 650 °C in r²SCAN+rVV10; 450 to 650 °C in optB88-vdW, though it's unlimited at a lower temperature. Only thresholds tell the two apart, so it may still rise in step with the dose. ", "rev-vdW-DF2": 0.0, "r²SCAN+rVV10": 0.0, "optB88-vdW": 0.0, "RPBE": 0.0}, {"member": "NH3 and then H2", "note": "With shared crowding, 25 K. As the precursor lands, a ligand already lets go of much of its hold on the metal, so its binding includes that, and its first barriers aren't those of the whole molecule. Whether a search finds such a form is partly chance, and can make similar precursors' binding differ by over 2 eV. The precursor's carbon has no sink in the model's main runs, so any that stays shuts the face, and limits the growth by assumption. A lack of deposition by the precursor alone, or a window's upper end, is therefore no sign that it's stable. In the other limit, if its carbon can also become graphite with no barrier, which may be too easy, the precursor alone first goes on depositing at 50 °C in rev-vdW-DF2. Only bare C atoms and chains become graphite, so any other fragments can jam the face, and delay that by over 100 K. Growth counts as self-limited at 200 to 650 °C in rev-vdW-DF2; 250 to 650 °C in r²SCAN+rVV10; 225 to 650 °C in optB88-vdW, though it's unlimited at a lower temperature. Only thresholds tell the two apart, so it may still rise in step with the dose. ", "rev-vdW-DF2": 0.0, "r²SCAN+rVV10": 75.0, "optB88-vdW": 0.0, "RPBE": 0.0}, {"member": "O2", "note": "With O2 or O3 alone, all 12 checked published processes of Co, Cu, Ni and W gave oxides, which can't grow in these cycles, so the growth of metallic Cu is probably false. As the precursor lands, a ligand already lets go of much of its hold on the metal, so its binding includes that, and its first barriers aren't those of the whole molecule. Whether a search finds such a form is partly chance, and can make similar precursors' binding differ by over 2 eV. The precursor's carbon has no sink in the model's main runs, so any that stays shuts the face, and limits the growth by assumption. A lack of deposition by the precursor alone, or a window's upper end, is therefore no sign that it's stable. In the other limit, if its carbon can also become graphite with no barrier, which may be too easy, the precursor alone first goes on depositing at 50 °C in rev-vdW-DF2. Only bare C atoms and chains become graphite, so any other fragments can jam the face, and delay that by over 100 K. Near or below the simulated amounts of O*, DFT's layers rebuild the face or react, so their saturation is unsure, and a real face may go on reacting.", "rev-vdW-DF2": 0.0, "r²SCAN+rVV10": 0.0, "optB88-vdW": 0.0, "RPBE": 0.0}, {"member": "O2 and then H2", "note": "With shared crowding, 25 K. At 375 °C rev-vdW-DF2 favours solid C after Cu(hfac)(cod), by 1.38 eV an atom; and C after O2, by 2.08 eV an atom. The model keeps such atoms on top, for another dose to remove, so a real film may be less pure, or that solid. As the precursor lands, a ligand already lets go of much of its hold on the metal, so its binding includes that, and its first barriers aren't those of the whole molecule. Whether a search finds such a form is partly chance, and can make similar precursors' binding differ by over 2 eV. The precursor's carbon has no sink in the model's main runs, so any that stays shuts the face, and limits the growth by assumption. A lack of deposition by the precursor alone, or a window's upper end, is therefore no sign that it's stable. In the other limit, if its carbon can also become graphite with no barrier, which may be too easy, the precursor alone first goes on depositing at 50 °C in rev-vdW-DF2. Only bare C atoms and chains become graphite, so any other fragments can jam the face, and delay that by over 100 K. Growth counts as self-limited at 225 and 325 to 650 °C in optB88-vdW, though it's unlimited at a lower temperature. Only thresholds tell the two apart, so it may still rise in step with the dose. At 225 °C in optB88-vdW the cycles don't settle, but swing, and their mean is given. Such swings need the model's uniform layer, and may not be real. Near or below the simulated amounts of O*, DFT's layers rebuild the face or react, so their saturation is unsure, and a real face may go on reacting.", "rev-vdW-DF2": 100.0, "optB88-vdW": 100.0, "RPBE": 0.0}, {"member": "O2 and then NH3", "note": "With shared crowding, 50 K. At 350 °C rev-vdW-DF2 favours solid C after Cu(hfac)(cod), by 1.54 eV an atom; and C after O2, by 2.12 eV an atom. The model keeps such atoms on top, for another dose to remove, so a real film may be less pure, or that solid. As the precursor lands, a ligand already lets go of much of its hold on the metal, so its binding includes that, and its first barriers aren't those of the whole molecule. Whether a search finds such a form is partly chance, and can make similar precursors' binding differ by over 2 eV. The precursor's carbon has no sink in the model's main runs, so any that stays shuts the face, and limits the growth by assumption. A lack of deposition by the precursor alone, or a window's upper end, is therefore no sign that it's stable. In the other limit, if its carbon can also become graphite with no barrier, which may be too easy, the precursor alone first goes on depositing at 50 °C in rev-vdW-DF2. Only bare C atoms and chains become graphite, so any other fragments can jam the face, and delay that by over 100 K. Only thresholds tell the two apart, so it may still rise in step with the dose. At 200 to 225 °C in r²SCAN+rVV10 the cycles don't settle, but swing, and their mean is given. Such swings need the model's uniform layer, and may not be real. Near or below the simulated amounts of NH* and O*, DFT's layers rebuild the face or react, so their saturation is unsure, and a real face may go on reacting.", "r²SCAN+rVV10": 100.0, "optB88-vdW": 50.0, "RPBE": 0.0}, {"member": "O3", "note": "With O2 or O3 alone, all 12 checked published processes of Co, Cu, Ni and W gave oxides, which can't grow in these cycles, so the growth of metallic Cu is probably false. As the precursor lands, a ligand already lets go of much of its hold on the metal, so its binding includes that, and its first barriers aren't those of the whole molecule. Whether a search finds such a form is partly chance, and can make similar precursors' binding differ by over 2 eV. The precursor's carbon has no sink in the model's main runs, so any that stays shuts the face, and limits the growth by assumption. A lack of deposition by the precursor alone, or a window's upper end, is therefore no sign that it's stable. In the other limit, if its carbon can also become graphite with no barrier, which may be too easy, the precursor alone first goes on depositing at 50 °C in rev-vdW-DF2. Only bare C atoms and chains become graphite, so any other fragments can jam the face, and delay that by over 100 K. CuO leaves as fast as its vapour pressure in the model allows at 600 to 650 °C in RPBE. That rate is an upper bound, and the pressure can be several powers of ten off, so any etching, onset or end of growth there is unsure. Near or below the simulated amounts of O*, DFT's layers rebuild the face or react, so their saturation is unsure, and a real face may go on reacting.", "rev-vdW-DF2": 0.0, "r²SCAN+rVV10": 0.0, "optB88-vdW": 0.0, "RPBE": 0.0}, {"member": "O3 and then H2", "note": "With shared crowding, 0 K. At 375 °C rev-vdW-DF2 favours solid C after Cu(hfac)(cod), by 1.38 eV an atom; and C after O3, by 1.69 eV an atom. The model keeps such atoms on top, for another dose to remove, so a real film may be less pure, or that solid. As the precursor lands, a ligand already lets go of much of its hold on the metal, so its binding includes that, and its first barriers aren't those of the whole molecule. Whether a search finds such a form is partly chance, and can make similar precursors' binding differ by over 2 eV. The precursor's carbon has no sink in the model's main runs, so any that stays shuts the face, and limits the growth by assumption. A lack of deposition by the precursor alone, or a window's upper end, is therefore no sign that it's stable. In the other limit, if its carbon can also become graphite with no barrier, which may be too easy, the precursor alone first goes on depositing at 50 °C in rev-vdW-DF2. Only bare C atoms and chains become graphite, so any other fragments can jam the face, and delay that by over 100 K. CuO leaves as fast as its vapour pressure in the model allows at 600 to 650 °C in RPBE. That rate is an upper bound, and the pressure can be several powers of ten off, so any etching, onset or end of growth there is unsure. Growth counts as self-limited at 225 and 325 to 650 °C in optB88-vdW, though it's unlimited at a lower temperature. Only thresholds tell the two apart, so it may still rise in step with the dose. Such swings need the model's uniform layer, and may not be real. Near or below the simulated amounts of O*, DFT's layers rebuild the face or react, so their saturation is unsure, and a real face may go on reacting.", "rev-vdW-DF2": 75.0, "optB88-vdW": 100.0, "RPBE": 0.0}, {"member": "Si2H6", "note": "As the precursor lands, a ligand already lets go of much of its hold on the metal, so its binding includes that, and its first barriers aren't those of the whole molecule. Whether a search finds such a form is partly chance, and can make similar precursors' binding differ by over 2 eV. The precursor's carbon has no sink in the model's main runs, so any that stays shuts the face, and limits the growth by assumption. A lack of deposition by the precursor alone, or a window's upper end, is therefore no sign that it's stable. In the other limit, if its carbon can also become graphite with no barrier, which may be too easy, the precursor alone first goes on depositing at 50 °C in rev-vdW-DF2. Only bare C atoms and chains become graphite, so any other fragments can jam the face, and delay that by over 100 K. Growth counts as self-limited at 225 °C in optB88-vdW, though it's unlimited at a lower temperature. Only thresholds tell the two apart, so it may still rise in step with the dose.", "rev-vdW-DF2": 0.0, "r²SCAN+rVV10": 0.0, "optB88-vdW": 0.0, "RPBE": 0.0}, {"member": "SiH(CH3)3", "note": "As the precursor lands, a ligand already lets go of much of its hold on the metal, so its binding includes that, and its first barriers aren't those of the whole molecule. Whether a search finds such a form is partly chance, and can make similar precursors' binding differ by over 2 eV. The precursor's carbon has no sink in the model's main runs, so any that stays shuts the face, and limits the growth by assumption. A lack of deposition by the precursor alone, or a window's upper end, is therefore no sign that it's stable. In the other limit, if its carbon can also become graphite with no barrier, which may be too easy, the precursor alone first goes on depositing at 50 °C in rev-vdW-DF2. Only bare C atoms and chains become graphite, so any other fragments can jam the face, and delay that by over 100 K. Only thresholds tell the two apart, so it may still rise in step with the dose.", "rev-vdW-DF2": 0.0, "r²SCAN+rVV10": 0.0, "optB88-vdW": 0.0, "RPBE": 0.0}, {"member": "SiH4", "note": "As the precursor lands, a ligand already lets go of much of its hold on the metal, so its binding includes that, and its first barriers aren't those of the whole molecule. Whether a search finds such a form is partly chance, and can make similar precursors' binding differ by over 2 eV. The precursor's carbon has no sink in the model's main runs, so any that stays shuts the face, and limits the growth by assumption. A lack of deposition by the precursor alone, or a window's upper end, is therefore no sign that it's stable. In the other limit, if its carbon can also become graphite with no barrier, which may be too easy, the precursor alone first goes on depositing at 50 °C in rev-vdW-DF2. Only bare C atoms and chains become graphite, so any other fragments can jam the face, and delay that by over 100 K. Only thresholds tell the two apart, so it may still rise in step with the dose.", "rev-vdW-DF2": 0.0, "r²SCAN+rVV10": 0.0, "optB88-vdW": 0.0, "RPBE": 0.0}, {"member": "Zn(C2H5)2", "note": "With shared crowding, 125 K. As the precursor lands, a ligand already lets go of much of its hold on the metal, so its binding includes that, and its first barriers aren't those of the whole molecule. Whether a search finds such a form is partly chance, and can make similar precursors' binding differ by over 2 eV. The precursor's carbon has no sink in the model's main runs, so any that stays shuts the face, and limits the growth by assumption. A lack of deposition by the precursor alone, or a window's upper end, is therefore no sign that it's stable. In the other limit, if its carbon can also become graphite with no barrier, which may be too easy, the precursor alone first goes on depositing at 50 °C in rev-vdW-DF2. Only bare C atoms and chains become graphite, so any other fragments can jam the face, and delay that by over 100 K. Zn leaves as fast as its vapour pressure in the model allows at 100 °C in rev-vdW-DF2; 200 to 650 °C in r²SCAN+rVV10. That rate is an upper bound, and the pressure can be several powers of ten off, so any etching, onset or end of growth there is unsure. At 200 to 250 °C in rev-vdW-DF2; 325 °C in optB88-vdW growth counts as unlimited only because it's over 30 atoms a nm². It may be saturated, since one layer of Zn can reduce about 45 of a monohalide. Growth counts as self-limited at 275 to 650 °C in rev-vdW-DF2; 350 to 650 °C in optB88-vdW, though it's unlimited at a lower temperature. Only thresholds tell the two apart, so it may still rise in step with the dose.", "rev-vdW-DF2": 0.0, "r²SCAN+rVV10": 0.0, "optB88-vdW": 0.0, "RPBE": 0.0}, {"member": "chd", "note": "With shared crowding, 125 K. At 350 °C rev-vdW-DF2 favours solid C after Cu(hfac)(cod), by 1.81 eV an atom. The model keeps such atoms on top, for another dose to remove, so a real film may be less pure, or that solid. As the precursor lands, a ligand already lets go of much of its hold on the metal, so its binding includes that, and its first barriers aren't those of the whole molecule. Whether a search finds such a form is partly chance, and can make similar precursors' binding differ by over 2 eV. The precursor's carbon has no sink in the model's main runs, so any that stays shuts the face, and limits the growth by assumption. A lack of deposition by the precursor alone, or a window's upper end, is therefore no sign that it's stable. In the other limit, if its carbon can also become graphite with no barrier, which may be too easy, the precursor alone first goes on depositing at 50 °C in rev-vdW-DF2. Only bare C atoms and chains become graphite, so any other fragments can jam the face, and delay that by over 100 K. Growth counts as self-limited at 275 to 650 °C in rev-vdW-DF2; 200 to 650 °C in r²SCAN+rVV10; 275 and 350 °C in optB88-vdW, though it's unlimited at a lower temperature. Only thresholds tell the two apart, so it may still rise in step with the dose. ", "r²SCAN+rVV10": 200.0, "optB88-vdW": 0.0, "RPBE": 0.0}]}]}